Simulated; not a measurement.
{"material": "P4/nmm CaHBr(001) on I-42d AgInTe₂(110)", "family": "junctions of semiconductors and insulators", "design": {"substrate": "AgInTe2", "film": "CaHBr", "fit": 1}, "method": "One abrupt interface between two stoichiometric slabs in vacuum, at 0 K, with the film strained to the substrate. Indices are on the axes of each space group's standard setting. Each crystal was relaxed beforehand in r²SCAN+rVV10 in VASP. The learned potential PET-MAD ranked its faces and endings, and with D3 chose the arrangement, and but for magnetic metals and some other magnets set the film's thinning and inner displacements and each slab's far face, which DFT holds as they are. r²SCAN+rVV10 in our DFT code (PAW, 480 eV, dipole correction) relaxed up to 6 Å on each side of the interface, and the same atoms of each slab alone, for up to three pairs of endings. The values are those of the pair with the highest work of separation less the cost of its two cuts, which is the potential's less what the bare slabs gain in DFT. Band edges are those of the unstrained bulk crystals in HSE06, plus any spin–orbit shift from r²SCAN in VASP, lined up by the atoms' potentials in each slab's middle, and followed to the interface along any field there.", "check_against_measurements": {"summary": "The valence offsets were compared with published measurements on 103 pairs, whatever face was measured, and the conduction offsets on 40, many of them derived from measured gaps. They were 0.91 and 0.93 eV off (root mean square). Half of the valence offsets were within 0.38 eV, but 19 missed by over 1 eV, and the worst by 3.9 eV. Sorted afterwards, those with a face that is said to be made neutral by a partly filled plane, or with a warning of a field, did no better than predicting no change, and those with a gap of over 6 eV were about 1.2 eV off. The work and the dipole are unchecked. About a fifth of the library was added after this comparison: most of its magnets, ordered alloys and semimetals, every crystal of over 24 atoms, and those with Pr, Nd or a noble gas.", "properties": {"valence offset": {"bar": "missed, with a mean error in a change of 0.92 eV, against a bar of 0.35 and 1.76 for predicting no change", "least_change_taken_as_resolved": "0.95 eV"}, "conduction offset": {"bar": "missed, with a mean error in a change of 0.70 eV, against a bar of 0.35 and 1.42 for predicting no change", "least_change_taken_as_resolved": "0.95 eV"}}}, "known_limit": "Our DFT code often warns that a k-mesh, which is shifted off Γ, lacks the crystal's symmetry. For 107 bulk crystals with that warning, the HSE06 gaps were within 0.1 eV of VASP's. Its effect on the slabs is untested.", "warnings": ["Nothing tests how far the two crystals would react in time, or whether this interface could be grown. Other faces, endings or oxygen contents can give very different values."], "substrate": {"formula": "AgInTe2", "space_group": "I-42d", "lattice_lengths_A": [6.496, 6.496, 12.691], "face": "(110)", "cells_in_the_ending": 1, "outer_planes_before_relaxing": "AgInTe₂, AgInTe₂ at 2.3 Å", "on_the_relaxed_bare_face": "each element's outermost atom lies at a depth of 0.0 Å for Te, 1.1 Å for In and 1.2 Å for Ag", "hse06_gap_eV": 0.8, "r2scan_rvv10_gap_without_spin_orbit_coupling_eV": 0.55, "spin_orbit_coupling_included": true, "bare_ionisation_energy_eV": 5.24, "bare_electron_affinity_eV": 4.44}, "film": {"formula": "CaHBr", "space_group": "P4/nmm", "lattice_lengths_A": [3.84, 3.84, 7.88], "face": "(001)", "cells_in_the_ending": 1, "outer_planes_before_relaxing": "Br, Ca at 1.3 Å, H₂ at 2.6 Å", "on_the_relaxed_bare_face": "each element's outermost atom lies at a depth of 0.0 Å for Br, 1.4 Å for Ca and 2.7 Å for H", "note": "The lattice lengths are the unstrained crystal's, and the bare levels the strained film's.", "hse06_gap_eV": 5.15, "r2scan_rvv10_gap_without_spin_orbit_coupling_eV": 4.43, "spin_orbit_coupling_included": true, "bare_ionisation_energy_eV": 7.4, "bare_electron_affinity_eV": 2.25}, "fit": "8 cells of CaHBr(001) on 2 of AgInTe₂(110), with [010] along [1-11], in 116.6 Å² and 224 atoms; the film is strained by +3.6% and −4.6% in the plane and +1.1% along its normal", "values": {"valence_offset_eV": -2.19, "conduction_offset_eV": 2.17, "work_of_separation_J_per_m2": 0.16, "shortest_distance_across_A": 3.64, "interface_dipole_eV": -0.02, "alignment": "straddling (type I), with the lower conduction edge in AgInTe₂ and the higher valence edge in AgInTe₂"}, "standard_errors": {}, "definitions": {"valence_offset_eV": "The film's valence edge less the substrate's.", "conduction_offset_eV": "The film's conduction edge less the substrate's.", "work_of_separation_J_per_m2": "The energy to part the interface into two relaxed slabs, with the film still strained.", "shortest_distance_across_A": "The shortest distance between an atom of the substrate and one of the film.", "interface_dipole_eV": "How far joining raises the film's levels against the substrate's, from where a common vacuum level puts them."}, "search": ["the learned potential PET-MAD, with D3's dispersion, relaxed 32 placings, and has a work of separation of 0.17 J/m² for this one", "AgInTe₂ ends, before relaxing and in one cell of its face, in AgInTe₂, AgInTe₂ at 2.3 Å", "CaHBr ends, before relaxing and in one cell of its face, in Br, Ca at 1.3 Å, H₂ at 2.6 Å"], "other_endings": [], "bonding": "shortest distance across 3.64 Å (Br–Te, the film's atom first); contacts within 1.17 times their covalent radii and 0.7 Å of both atoms' shortest: none", "structure": {"cell_A": [[7.834, 0.0, 0.0], [2.941, 14.884, 0.0], [0.0, 0.0, 60.48]], "symbols": "Te Ag In Te Te Ag In Te Te Ag In Te Te Ag In Te Te Ag In Te Te Ag In Te Te Ag In Te Te Ag In Te Te Ag In Te Te Ag In Te Te Ag In Te Te Ag In Te Te Ag In Te Te Ag In Te Te Ag In Te Te Ag In Te Te Ag In Te Te Ag In Te Te Ag In Te Te Ag In Te Br Ca H H Ca Br Br Ca H H Ca Br Br Ca H H Ca Br Br Ca H H Ca Br Br Ca H H Ca Br Br Ca H H Ca Br Br Ca H H Ca Br Br Ca H H Ca Br Br Ca H H Ca Br Br Ca H H Ca Br Br Ca H H Ca Br Br Ca H H Ca Br Br Ca H H Ca Br Br Ca H H Ca Br Br Ca H H Ca Br Br Ca H H Ca Br Br Ca H H Ca Br Br Ca H H Ca Br Br Ca H H Ca Br Br Ca H H Ca Br Br Ca H H Ca Br Br Ca H H Ca Br Br Ca H H Ca Br Br Ca H H Ca Br", "substrate_atoms": 80, "positions_from_the_learned_potential_A": [[3.86, 2.85, 7.82], [8.75, 7.6, 8.57], [6.21, 4.16, 8.51], [6.59, 6.55, 7.31], [2.86, 6.51, 10.15], [3.22, 14.59, 9.84], [2.59, 3.72, 10.14], [7.85, 2.61, 10.14], [6.66, 6.5, 12.37], [6.61, 3.72, 12.39], [3.92, 0.0, 12.39], [3.99, 2.81, 12.41], [7.91, 2.81, 14.67], [2.69, 3.72, 14.69], [0.0, 0.0, 14.69], [2.74, 6.5, 14.71], [3.97, 2.77, 16.96], [3.92, 0.0, 16.98], [6.61, 3.72, 16.98], [6.68, 6.53, 17.0], [2.77, 6.53, 19.26], [0.0, 0.0, 19.28], [2.69, 3.72, 19.28], [7.88, 2.77, 19.3], [6.66, 6.5, 21.56], [6.61, 3.72, 21.58], [3.92, 0.0, 21.58], [3.99, 2.81, 21.6], [7.91, 2.81, 23.85], [2.69, 3.72, 23.87], [0.0, 0.0, 23.87], [2.74, 6.5, 23.89], [3.96, 2.56, 26.09], [7.12, 14.54, 26.44], [6.52, 3.69, 26.14], [6.73, 6.49, 26.14], [2.63, 6.53, 28.85], [7.33, 0.14, 27.72], [2.32, 4.11, 27.7], [7.81, 2.82, 28.46], [9.25, 10.29, 7.82], [3.36, 0.16, 8.57], [3.77, 11.6, 8.51], [4.14, 13.99, 7.31], [8.25, 13.95, 10.15], [5.67, 7.15, 9.84], [7.97, 11.16, 10.14], [5.4, 10.05, 10.14], [4.21, 13.94, 12.37], [4.16, 11.16, 12.39], [9.3, 7.44, 12.39], [9.38, 10.25, 12.41], [5.46, 10.25, 14.67], [8.08, 11.16, 14.69], [5.39, 7.44, 14.69], [8.13, 13.94, 14.71], [9.35, 10.22, 16.96], [9.3, 7.44, 16.98], [4.16, 11.16, 16.98], [4.24, 13.97, 17.0], [8.15, 13.97, 19.26], [5.39, 7.44, 19.28], [8.08, 11.16, 19.28], [5.44, 10.22, 19.3], [4.21, 13.94, 21.56], [4.16, 11.16, 21.58], [9.3, 7.44, 21.58], [9.38, 10.25, 21.6], [5.46, 10.25, 23.85], [8.08, 11.16, 23.87], [5.39, 7.44, 23.87], [8.13, 13.94, 23.89], [9.3, 10.05, 26.13], [1.66, 7.14, 26.37], [4.05, 11.13, 26.14], [4.34, 13.92, 26.1], [8.1, 13.97, 28.94], [4.84, 7.64, 27.76], [7.67, 11.56, 27.79], [5.28, 10.31, 28.52], [4.83, 6.4, 53.17], [6.91, 4.54, 51.79], [4.95, 4.54, 50.5], [6.79, 6.39, 50.49], [4.83, 6.4, 49.2], [6.91, 4.53, 47.87], [4.83, 6.39, 45.17], [6.91, 4.53, 43.84], [4.95, 4.53, 42.55], [6.79, 6.39, 42.53], [4.83, 6.39, 41.24], [6.91, 4.53, 39.9], [4.83, 6.39, 37.2], [6.91, 4.54, 35.87], [4.95, 4.54, 34.6], [6.79, 6.41, 34.57], [4.84, 6.4, 33.27], [6.89, 4.55, 31.94], [8.75, 6.4, 53.17], [2.99, 4.54, 51.79], [1.03, 4.54, 50.5], [2.87, 6.39, 50.49], [8.74, 6.4, 49.2], [3.0, 4.53, 47.87], [8.75, 6.39, 45.17], [3.0, 4.53, 43.84], [1.04, 4.53, 42.55], [2.88, 6.39, 42.53], [8.75, 6.39, 41.24], [3.0, 4.53, 39.9], [8.75, 6.39, 37.2], [2.99, 4.54, 35.86], [1.03, 4.54, 34.59], [2.87, 6.4, 34.57], [8.75, 6.4, 33.26], [3.0, 4.51, 31.98], [8.5, 10.12, 53.17], [2.75, 8.26, 51.79], [8.62, 8.26, 50.5], [2.63, 10.11, 50.49], [8.5, 10.12, 49.2], [2.75, 8.25, 47.87], [8.51, 10.11, 45.17], [2.75, 8.25, 43.84], [8.63, 8.25, 42.55], [2.63, 10.11, 42.53], [8.51, 10.11, 41.24], [2.75, 8.25, 39.9], [8.51, 10.11, 37.2], [2.75, 8.26, 35.86], [8.62, 8.25, 34.58], [2.63, 10.13, 34.58], [8.51, 10.13, 33.29], [2.76, 8.29, 31.97], [4.59, 10.12, 53.17], [6.67, 8.26, 51.79], [4.71, 8.26, 50.5], [6.54, 10.11, 50.49], [4.58, 10.12, 49.2], [6.67, 8.25, 47.87], [4.59, 10.11, 45.17], [6.67, 8.25, 43.84], [4.71, 8.25, 42.55], [6.55, 10.11, 42.53], [4.59, 10.11, 41.24], [6.67, 8.25, 39.9], [4.59, 10.11, 37.2], [6.67, 8.26, 35.87], [4.72, 8.26, 34.59], [6.55, 10.12, 34.57], [4.6, 10.13, 33.28], [6.68, 8.26, 31.89], [8.26, 13.84, 53.17], [2.51, 11.98, 51.79], [8.38, 11.98, 50.5], [10.22, 13.84, 50.49], [8.25, 13.84, 49.2], [2.51, 11.97, 47.87], [8.26, 13.84, 45.17], [2.51, 11.97, 43.84], [8.38, 11.97, 42.55], [10.22, 13.83, 42.53], [8.26, 13.83, 41.24], [2.51, 11.97, 39.9], [8.26, 13.84, 37.2], [2.51, 11.98, 35.87], [8.39, 11.99, 34.58], [10.21, 13.84, 34.56], [8.26, 13.84, 33.24], [2.52, 11.98, 31.91], [4.34, 13.84, 53.17], [6.42, 11.98, 51.79], [4.46, 11.98, 50.5], [6.3, 13.84, 50.49], [4.34, 13.84, 49.2], [6.43, 11.97, 47.87], [4.35, 13.84, 45.17], [6.43, 11.97, 43.84], [4.47, 11.97, 42.55], [6.31, 13.83, 42.53], [4.35, 13.83, 41.24], [6.43, 11.97, 39.9], [4.35, 13.84, 37.2], [6.43, 11.98, 35.86], [4.46, 11.98, 34.59], [6.3, 13.84, 34.56], [4.34, 13.84, 33.28], [6.42, 11.98, 31.95], [5.07, 2.68, 53.17], [7.15, 0.82, 51.79], [5.19, 0.82, 50.5], [7.03, 2.67, 50.49], [5.07, 2.68, 49.2], [7.16, 0.81, 47.87], [5.08, 2.67, 45.17], [7.16, 0.81, 43.84], [5.2, 0.81, 42.55], [7.04, 2.67, 42.53], [5.08, 2.67, 41.24], [7.16, 0.81, 39.9], [5.08, 2.67, 37.2], [7.15, 0.81, 35.87], [5.2, 0.81, 34.58], [7.03, 2.68, 34.58], [5.07, 2.68, 33.3], [7.16, 0.83, 31.93], [1.16, 2.68, 53.17], [3.24, 0.82, 51.79], [1.28, 0.82, 50.5], [3.11, 2.67, 50.49], [1.15, 2.68, 49.2], [3.24, 0.81, 47.87], [1.16, 2.67, 45.17], [3.24, 0.81, 43.84], [1.28, 0.81, 42.55], [3.12, 2.67, 42.53], [1.16, 2.67, 41.24], [3.24, 0.81, 39.9], [1.16, 2.67, 37.2], [3.24, 0.81, 35.87], [1.28, 0.81, 34.59], [3.11, 2.67, 34.59], [1.15, 2.67, 33.29], [3.21, 0.84, 31.92]], "relaxed_positions_A": [[3.86, 2.85, 7.82], [8.75, 7.6, 8.57], [6.21, 4.16, 8.51], [6.59, 6.55, 7.31], [2.86, 6.51, 10.15], [3.22, 14.59, 9.84], [2.59, 3.72, 10.14], [7.85, 2.61, 10.14], [6.66, 6.5, 12.37], [6.61, 3.72, 12.39], [3.92, 0.0, 12.39], [3.99, 2.81, 12.41], [7.91, 2.81, 14.67], [2.69, 3.72, 14.69], [0.0, 0.0, 14.69], [2.74, 6.5, 14.71], [3.97, 2.77, 16.96], [3.92, 0.0, 16.98], [6.61, 3.72, 16.98], [6.68, 6.53, 17.0], [2.77, 6.53, 19.26], [0.0, 0.0, 19.28], [2.69, 3.72, 19.28], [7.88, 2.77, 19.3], [6.66, 6.5, 21.56], [6.61, 3.72, 21.58], [3.92, 0.0, 21.58], [3.99, 2.81, 21.6], [7.91, 2.81, 23.85], [2.69, 3.72, 23.87], [0.0, 0.0, 23.87], [2.74, 6.5, 23.89], [3.97, 2.57, 26.08], [7.12, 14.6, 26.43], [6.53, 3.7, 26.15], [6.72, 6.5, 26.15], [2.6, 6.52, 28.8], [7.35, 0.13, 27.76], [2.34, 4.07, 27.73], [7.81, 2.79, 28.46], [9.25, 10.29, 7.82], [3.36, 0.16, 8.57], [3.77, 11.6, 8.51], [4.14, 13.99, 7.31], [8.25, 13.95, 10.15], [5.67, 7.15, 9.84], [7.97, 11.16, 10.14], [5.4, 10.05, 10.14], [4.21, 13.94, 12.37], [4.16, 11.16, 12.39], [9.3, 7.44, 12.39], [9.38, 10.25, 12.41], [5.46, 10.25, 14.67], [8.08, 11.16, 14.69], [5.39, 7.44, 14.69], [8.13, 13.94, 14.71], [9.35, 10.22, 16.96], [9.3, 7.44, 16.98], [4.16, 11.16, 16.98], [4.24, 13.97, 17.0], [8.15, 13.97, 19.26], [5.39, 7.44, 19.28], [8.08, 11.16, 19.28], [5.44, 10.22, 19.3], [4.21, 13.94, 21.56], [4.16, 11.16, 21.58], [9.3, 7.44, 21.58], [9.38, 10.25, 21.6], [5.46, 10.25, 23.85], [8.08, 11.16, 23.87], [5.39, 7.44, 23.87], [8.13, 13.94, 23.89], [9.3, 10.06, 26.11], [1.65, 7.21, 26.35], [4.07, 11.13, 26.14], [4.33, 13.93, 26.12], [8.09, 13.96, 28.91], [4.85, 7.63, 27.79], [7.7, 11.52, 27.84], [5.29, 10.27, 28.51], [4.83, 6.41, 53.16], [6.91, 4.55, 51.79], [4.95, 4.55, 50.5], [6.78, 6.4, 50.49], [4.82, 6.41, 49.2], [6.91, 4.54, 47.87], [4.83, 6.4, 45.17], [6.91, 4.54, 43.84], [4.95, 4.54, 42.54], [6.79, 6.4, 42.53], [4.83, 6.4, 41.24], [6.91, 4.54, 39.9], [4.83, 6.4, 37.2], [6.91, 4.55, 35.87], [4.95, 4.55, 34.59], [6.79, 6.41, 34.57], [4.84, 6.41, 33.29], [6.9, 4.56, 31.94], [8.74, 6.41, 53.16], [2.99, 4.55, 51.79], [1.03, 4.55, 50.5], [2.87, 6.4, 50.49], [8.74, 6.41, 49.2], [2.99, 4.54, 47.87], [8.75, 6.4, 45.17], [3.0, 4.54, 43.84], [1.03, 4.54, 42.54], [2.87, 6.4, 42.53], [8.75, 6.4, 41.24], [2.99, 4.54, 39.9], [8.75, 6.4, 37.2], [2.99, 4.54, 35.87], [1.03, 4.55, 34.59], [2.87, 6.4, 34.57], [8.74, 6.41, 33.29], [3.0, 4.52, 31.97], [8.5, 10.13, 53.16], [2.75, 8.27, 51.79], [8.62, 8.27, 50.5], [2.62, 10.12, 50.49], [8.5, 10.13, 49.2], [2.75, 8.26, 47.87], [8.51, 10.12, 45.17], [2.75, 8.26, 43.84], [8.62, 8.26, 42.54], [2.63, 10.12, 42.53], [8.5, 10.12, 41.24], [2.75, 8.26, 39.9], [8.51, 10.12, 37.2], [2.75, 8.26, 35.87], [8.62, 8.26, 34.58], [2.63, 10.13, 34.58], [8.51, 10.13, 33.3], [2.76, 8.29, 31.97], [4.58, 10.13, 53.16], [6.66, 8.27, 51.79], [4.7, 8.27, 50.5], [6.54, 10.12, 50.49], [4.58, 10.13, 49.2], [6.67, 8.26, 47.87], [4.59, 10.12, 45.17], [6.67, 8.26, 43.84], [4.71, 8.26, 42.54], [6.55, 10.12, 42.53], [4.59, 10.12, 41.24], [6.67, 8.26, 39.9], [4.59, 10.12, 37.2], [6.67, 8.26, 35.88], [4.72, 8.26, 34.58], [6.55, 10.12, 34.58], [4.6, 10.13, 33.3], [6.68, 8.27, 31.89], [8.26, 13.85, 53.16], [2.5, 11.99, 51.79], [8.38, 11.99, 50.5], [10.21, 13.85, 50.49], [8.25, 13.85, 49.2], [2.51, 11.98, 47.87], [8.26, 13.85, 45.17], [2.51, 11.99, 43.84], [8.38, 11.99, 42.54], [10.22, 13.84, 42.53], [8.26, 13.85, 41.24], [2.51, 11.98, 39.9], [8.26, 13.85, 37.2], [2.51, 11.99, 35.88], [8.39, 11.99, 34.58], [10.22, 13.84, 34.56], [8.26, 13.85, 33.27], [2.51, 11.98, 31.9], [4.34, 13.85, 53.16], [6.42, 11.99, 51.79], [4.46, 11.99, 50.5], [6.3, 13.85, 50.49], [4.34, 13.85, 49.2], [6.42, 11.98, 47.87], [4.34, 13.85, 45.17], [6.42, 11.99, 43.84], [4.46, 11.99, 42.54], [6.3, 13.84, 42.53], [4.34, 13.85, 41.24], [6.42, 11.98, 39.9], [4.34, 13.85, 37.2], [6.43, 11.99, 35.87], [4.46, 11.99, 34.58], [6.3, 13.85, 34.56], [4.34, 13.85, 33.28], [6.42, 11.98, 31.95], [5.07, 2.69, 53.16], [7.15, 0.83, 51.79], [5.19, 0.83, 50.5], [7.03, 2.68, 50.49], [5.07, 2.69, 49.2], [7.16, 0.82, 47.87], [5.08, 2.68, 45.17], [7.16, 0.82, 43.84], [5.19, 0.82, 42.54], [7.03, 2.68, 42.53], [5.07, 2.68, 41.24], [7.16, 0.82, 39.9], [5.08, 2.68, 37.2], [7.15, 0.82, 35.87], [5.2, 0.81, 34.58], [7.03, 2.68, 34.58], [5.07, 2.68, 33.3], [7.16, 0.83, 31.92], [1.16, 2.69, 53.16], [3.24, 0.83, 51.79], [1.27, 0.83, 50.5], [3.11, 2.68, 50.49], [1.15, 2.69, 49.2], [3.24, 0.82, 47.87], [1.16, 2.68, 45.17], [3.24, 0.82, 43.84], [1.28, 0.82, 42.54], [3.12, 2.68, 42.53], [1.16, 2.68, 41.24], [3.24, 0.82, 39.9], [1.16, 2.68, 37.2], [3.24, 0.82, 35.88], [1.28, 0.82, 34.59], [3.11, 2.68, 34.59], [1.15, 2.68, 33.31], [3.21, 0.84, 31.92]], "largest_force_eV_per_A": 0.022}, "run_times": ["structure search with the learned potential PET-MAD and D3 (224 atoms): 351 s on 16 vCPUs (AMD EPYC).", "r²SCAN+rVV10 potentials and edges of a bulk crystal in our DFT code, 2 runs (6 to 8 atoms): 5 to 6 s each on 16 vCPUs (AMD EPYC).", "HSE06 band edges of a bulk crystal in our DFT code, 2 runs (6 to 8 atoms): 5 to 16 s each on 16 vCPUs (AMD EPYC).", "r²SCAN+rVV10 relaxation of a slab in our DFT code, 3 runs (80 to 224 atoms): 67 to 623 s each on 16 vCPUs (Intel Xeon).", "r²SCAN+rVV10 single point of a slab in our DFT code (224 atoms): 351 s on 60 vCPUs (Intel Xeon).", "r²SCAN+rVV10 single point of a slab in our DFT code, 2 runs (80 to 144 atoms): 147 s each on 16 vCPUs (Intel Xeon)."]}